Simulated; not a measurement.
{"reaction": "Ta(CH3)3Cl2 + Si2H6 → Ta(SiH3)(CH3)3Cl + SiH3Cl", "what": "Silylation in the gas: Cl on Ta changes places with SiH3 on the Si of Si2H6.", "about": "One reaction of two uncharged molecules in the gas. The first is a precursor for atomic layer or chemical vapour deposition, a fragment of one or the product of its earlier exchanges, and the other a co-reactant, etchant, by-product or radical that it may meet. Such reactions run where doses overlap, and are only analogues of those on a surface. The reaction was listed by rule, so the same pair may react faster in another way, and its molecules may never have been made. Each is taken as a monomer, though some, such as BH3 and many of Al's, dimerise. Formulas show which atoms are joined, and no multiple bonds.", "method": {"program": "PySCF 2.15.1, in Gaussian basis sets with density fitting. Elements beyond Kr have scalar-relativistic core potentials, and lighter ones no relativity.", "search": "The learned potential OrbMol-v2 searched each molecule's shapes, conformers and spins. It sought the path from random guesses with the bonds half made, and by drawing the free molecules together, and followed each saddle down on both sides. Isomers of one complex are taken to interconvert freely.", "structures": "The lowest few forms of each molecule and the lowest path's saddles were relaxed in ωB97X-D3(BJ), in def2-TZVP with def2-SVP on C and H. So were that path's intermediates, and the reactants' complex and the deepest one where the potential binds them by over 34 kJ/mol, in one whole spin. That functional also gave the harmonic vibrations (by finite differences), the dipoles, the Mayer bond orders and the Hirshfeld charges, whose free atoms are spherical, spin-restricted Hartree–Fock ones.", "energies": "Single points on those structures in def2-TZVPD, with no counterpoise correction. ωB97M-V is the main method, and each molecule has the spin that is lowest in it. Open shells are unrestricted, and so is a singlet saddle, pair's complex or molecule with a partly filled d shell, where ωB97X-D3(BJ) finds that lower. Those states were tested for stability only in that functional, from which the others start. The d⁰ molecules of Cr, Ru and Os were tested too, unless a doubt says otherwise, but are taken as open shells only where all four functionals prefer that by 8 kJ/mol or more, since exact exchange favours it. Other singlet molecules are restricted and untested. r²SCAN has no exact exchange, and usually puts barriers too low. Spin–orbit coupling is left out, but for the levels of free O, OH and halogen atoms, which are from separate first-order PBE0 runs in our DFT code.", "CCSD(T)": "On restricted Hartree–Fock orbitals with a frozen core, in def2-TZVPP, plus MP2's change on going to def2-QZVPP. It isn't extrapolated to a complete basis. Transition metals' outer s and p shells, and the d shells of Ga to Br and In to I, are correlated in these valence bases with no counterpoise correction, which overbinds their saddles and complexes (by up to 26 kJ/mol, or 39%, in a few tests in MP2).", "thermal_terms": "Ideal gases at 1 bar, of rigid rotors with unscaled harmonic vibrations, each in one conformer. The entropy of modes under about 100 cm⁻¹ is damped by Grimme's formula. All the methods share these terms.", "rates": "Transition-state theory from the free reactants over each saddle, with Eckart's tunnelling. That is in series with their meeting, as hard spheres 5 Å across, and with the products' parting, by detailed balance with such a meeting (or for a single product, with its falling apart at kT/h). They're forward rates, in the limit of high pressure, with any complex in a steady state. An error of 10 kJ/mol changes one eightfold at 300 °C. The shared entropies' error can be tenfold too, and isn't in the spread."}, "known_errors": ["Against measurements on small molecules, ωB97M-V missed three of our five marks. Its reaction enthalpies are off by 7 kJ/mol on average (8%) in 27 cases with no transition metal, which passed, and by 20 (24%) in 14 with one, which missed. Its 16 rates of abstraction are off threefold on average, which passed. Its 12 other rates are off twentyfold, and their changes between like cases by 106%, which missed. The worst are its only two of transition metals: Ti(NMe2)4 with NH3 is ten million times too slow, for no known reason, and Fe(CO)4 with H2, which changes spin, 20,000 times too fast. Its 20 activation energies are off by 7 kJ/mol (42%), which missed. In that order CCSD(T), which lacks that Ti case, is off by 6%, 16%, elevenfold, eightfold and 21%. Four more cases have no calculated rate. Nearly all the rates are of silanes and germanes, and none is of Mo, W, Ru, Rh or Ir, nor of an exchange between centres, a silylation, an addition to an oxo or a transfer of O.", "In 47 random cases with a rate, most of them small, a separate search from other random starts gave one over ten times higher in 1 (2%), by 300,000 times, and over ten times lower in 2.", "DFT refines only the potential's lowest saddle for a stage, unless that fails. "], "molecules": {"Ta(CH3)3Cl2": {"spin": "singlet", "reacting_bonds": ["Ta–Cl 2.33 Å, order 1.11"], "charges_e": ["Ta +0.68"], "dipole_D": 0.05, "symmetry_number": 6}, "Si2H6": {"spin": "singlet", "reacting_bonds": ["Si–Si 2.33 Å, order 0.95"], "charges_e": ["Si +0.20"], "dipole_D": 0.0, "symmetry_number": 6}, "Ta(SiH3)(CH3)3Cl": {"spin": "singlet", "reacting_bonds": ["Ta–Si 2.58 Å, order 1.01"], "charges_e": ["Ta +0.59"], "dipole_D": 2.05, "symmetry_number": 1}, "SiH3Cl": {"spin": "singlet", "reacting_bonds": ["Si–Cl 2.05 Å, order 1.13"], "charges_e": ["Si +0.34"], "dipole_D": 1.34, "symmetry_number": 3}}, "reaction_enthalpy_at_298_K_kJ_mol": {"ωB97M-V": 84.4, "PW6B95-D3(BJ)": 91.0, "PBE0-D3(BJ)": 92.0, "r²SCAN-D4": 99.0, "CCSD(T)": 92.3, "range": "14.6 kJ/mol, 16% of their mean size", "signs": "agree"}, "of_which_zero_point_kJ_mol": 2.2, "reaction_entropy_at_298_K_J_mol_K": 0.2, "ωB97M-V_reaction_free_energy_at_1_bar_kJ_mol": {"100 °C": 83.6, "200 °C": 82.6, "300 °C": 81.4, "400 °C": 80.1}, "paths": [{"whole_spin": "singlet", "tries": 128, "path": "The lowest found. A lower one may exist.", "stages": [{"imaginary_mode_cm-1": "361i", "enthalpy_over_the_free_reactants_at_298_K_kJ_mol": {"ωB97M-V": 171.1, "PW6B95-D3(BJ)": 152.0, "PBE0-D3(BJ)": 161.5, "r²SCAN-D4": 177.1, "range": "25.1 kJ/mol, 15% of their mean size", "signs": "agree"}, "of_which_zero_point_kJ_mol": 17.2, "entropy_at_298_K_J_mol_K": -198.9, "parting": ["Ta–Cl 2.63 Å, order 0.47", "Si–Si 2.54 Å, order 0.59"], "forming": ["Ta–Si 2.78 Å, order 0.47", "Si–Cl 2.28 Å, order 0.71"], "other_bonds_between_the_two": ["Ta–Si 2.75 Å, order 0.40", "Ta–H 2.13 Å, order 0.22"], "charge_on_the_first_reactants_atoms_e": -0.08, "structure_Å": "Ta 0.00 0.00 0.00; C 1.82 -0.71 -0.94; H 1.98 -0.15 -1.88; H 1.76 -1.78 -1.18; H 2.68 -0.54 -0.28; C -0.77 -0.54 -1.97; H -1.86 -0.68 -2.04; H -0.27 -1.41 -2.42; H -0.53 0.36 -2.56; C 0.73 -1.36 1.56; H 0.09 -1.55 2.44; H 1.62 -0.83 1.92; H 1.06 -2.33 1.16; Cl 1.01 2.07 0.23; Cl -2.19 1.43 -0.28; Si -2.10 0.37 1.74; H -0.63 0.68 1.92; H -2.47 -0.66 2.77; H -2.88 1.52 2.25; Si -1.97 -1.88 0.57; H -1.06 -2.53 -0.42; H -3.34 -1.85 -0.01; H -1.96 -2.74 1.77"}], "lowest_complexes_found": [{"what": "the reactants' complex", "enthalpy_over_the_free_reactants_at_298_K_kJ_mol": {"ωB97M-V": -9.3, "PW6B95-D3(BJ)": -13.2, "PBE0-D3(BJ)": -9.3, "r²SCAN-D4": -5.4, "range": "7.8 kJ/mol, 84% of their mean size", "signs": "agree"}, "entropy_at_298_K_J_mol_K": -131.4, "parting": ["Ta–Cl 2.33 Å, order 1.11", "Si–Si 2.33 Å, order 0.94"], "forming": ["Ta–Si 4.36 Å, order 0.03", "Si–Cl 3.62 Å, order 0.00"], "charge_on_the_first_reactants_atoms_e": 0.03}]}], "rates": {"°C": [100, 200, 300, 400], "log10_rate_constant_cm3_per_molecule_and_s": {"ωB97M-V": [-40.6, -35.3, -31.8, -29.4], "PW6B95-D3(BJ)": [-38.0, -33.2, -30.1, -27.9], "PBE0-D3(BJ)": [-39.3, -34.3, -31.0, -28.6], "r²SCAN-D4": [-41.5, -36.0, -32.4, -29.8], "range": [3.5, 2.8, 2.3, 1.9]}, "ωB97M-V_log10_chance_per_collision": [-31.1, -25.9, -22.4, -20.0], "ωB97M-V_limited_at_300_°C_by": "a saddle", "ωB97M-V_tunnelling_factor_at_the_highest_saddle": [1.1, 1.1, 1.0, 1.0]}, "run_times": ["search over shapes, conformers and spins, with the learned potential OrbMol-v2, 4 runs (5 to 18 atoms): 12 to 43 s each on 4 vCPUs (AMD EPYC, Intel Xeon).", "ωB97X-D3(BJ) relaxations and vibrations, and single points in four functionals, in PySCF, 2 runs (15 to 18 atoms): 556 to 813 s each on 8 vCPUs (AMD EPYC).", "ωB97X-D3(BJ) relaxations and vibrations, and single points in four functionals, in PySCF, 2 runs (5 to 8 atoms): 37 to 60 s each on 4 vCPUs (AMD EPYC).", "search for a reaction's path, with the learned potential OrbMol-v2, 2 runs (23 atoms): 365 to 456 s each on 16 vCPUs (Intel Xeon).", "ωB97X-D3(BJ) saddle search and vibrations, and single points in four functionals, in PySCF (23 atoms): 1,190 s on 16 vCPUs (AMD EPYC).", "ωB97X-D3(BJ) relaxation of a complex, its vibrations, and single points in four functionals, in PySCF (23 atoms): 1,373 s on 16 vCPUs (Intel Xeon).", "CCSD(T) in a triple-zeta basis, and MP2 in that and a quadruple-zeta one, in PySCF (15 atoms): 2,307 s on 16 vCPUs (AMD EPYC).", "CCSD(T) in a triple-zeta basis, and MP2 in that and a quadruple-zeta one, in PySCF, 2 runs (5 to 8 atoms): 24 to 59 s each on 4 vCPUs (AMD EPYC).", "CCSD(T) in a triple-zeta basis, and MP2 in that and a quadruple-zeta one, in PySCF (18 atoms): 3,435 s on 32 vCPUs (AMD EPYC)."]}